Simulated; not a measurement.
{"series": "Te at the grain boundaries of Cu (fcc)", "what_changes": "the boundary", "about": "These values are gathered from the members' own records, and the series may have further members that aren't given here. A pair of members is compared in the methods that have both. The methods disagree on it if two put it in opposite orders, each by more than any stated margin, and it's otherwise too close to tell if one is within that margin. Signs are counted likewise. A percentage is null where the mean size is within the margin. Agreement between methods doesn't show that they're right.", "quantities": [{"quantity": "segregation energy, in eV: the guest's lowest form at the boundary less its lowest in the bulk, so negative where it's bound", "methods_and_checks": ["r²SCAN relaxations, from a learned potential's search, with the other methods as single points on those structures, scaled to their own lattices. They're at 0 K, with one guest in a small periodic cell. In our tests on 14 cases in metals, twice the area moved the lowest segregation energy by 0.04 eV on average (6% of the mean size, and at most 0.20 eV), and the change in the work of separation by 0.05 eV on average (5% of the mean size, and at most 0.39 eV). Harder searches on other potentials found a form over 0.05 eV lower, in the bulk or at the boundary, in none of 40 random cases, and on the faces in 1 of 40. This sort missed its lab check, of segregation energies in metals. Differences between guests' enthalpies in one metal were off by 0.43 eV, or 139% of their measured size. The median of three of our higher-energy boundaries stood for a polycrystal. Ours is the lowest site's energy at 0 K, while a measurement is made hot, and averages over many sites."], "members": [{"member": "Σ3 (111)[1-10] symmetric tilt boundary", "r²SCAN": 0.02, "PBEsol": 0.01, "RPBE": 0.01}, {"member": "Σ9 (221)[1-10] symmetric tilt boundary", "r²SCAN": -0.57, "PBEsol": -0.49, "RPBE": -0.44}, {"member": "Σ5 (310)[001] symmetric tilt boundary", "r²SCAN": -1.16, "PBEsol": -1.18, "RPBE": -0.98}, {"member": "Σ5 (210)[001] symmetric tilt boundary", "r²SCAN": -1.08, "PBEsol": -1.04, "RPBE": -0.87}], "agreement": {"margin": 0.05, "all methods": {"on_each_member's_sign": {"agree": 3, "disagree": 0, "too_close_to_tell": 1}, "on_each_pair's_order": {"agree": 6, "disagree": 0}}, "PBEsol against r²SCAN": {"on_each_member's_sign": {"agree": 3, "disagree": 0, "too_close_to_tell": 1}, "on_each_pair's_order": {"agree": 6, "disagree": 0}, "mean_difference": 0.0225, "mean_absolute_difference_as_percent_of_the_mean_size": 5.3, "mean_absolute_difference_in_changes_between_members_as_percent_of_their_mean_size": 8.6}, "RPBE against r²SCAN": {"on_each_member's_sign": {"agree": 3, "disagree": 0, "too_close_to_tell": 1}, "on_each_pair's_order": {"agree": 6, "disagree": 0}, "mean_difference": 0.128, "mean_absolute_difference_as_percent_of_the_mean_size": 18.7, "mean_absolute_difference_in_changes_between_members_as_percent_of_their_mean_size": 17.5}}}, {"quantity": "change in the ideal work of separation, in eV for each guest, when the boundary is parted into two free faces, with the guest in its lowest form on or just under either face", "methods_and_checks": ["r²SCAN relaxations, from a learned potential's search, with the other methods as single points on those structures, scaled to their own lattices. They're at 0 K, with one guest in a small periodic cell. In our tests on 14 cases in metals, twice the area moved the lowest segregation energy by 0.04 eV on average (6% of the mean size, and at most 0.20 eV), and the change in the work of separation by 0.05 eV on average (5% of the mean size, and at most 0.39 eV). Harder searches on other potentials found a form over 0.05 eV lower, in the bulk or at the boundary, in none of 40 random cases, and on the faces in 1 of 40. This sort passed its lab check, of the sign of a guest's effect on cohesion in metals. Most of those measurements are loose, and the size of the change is unchecked."], "members": [{"member": "Σ3 (111)[1-10] symmetric tilt boundary", "r²SCAN": -2.8, "PBEsol": -2.4, "RPBE": -2.28}, {"member": "Σ9 (221)[1-10] symmetric tilt boundary", "r²SCAN": -2.65, "PBEsol": -2.4, "RPBE": -2.17}, {"member": "Σ5 (310)[001] symmetric tilt boundary", "r²SCAN": -2.29, "PBEsol": -1.96, "RPBE": -1.81}, {"member": "Σ5 (210)[001] symmetric tilt boundary", "r²SCAN": -2.41, "PBEsol": -2.13, "RPBE": -1.96}], "agreement": {"margin": 0.05, "all methods": {"on_each_member's_sign": {"agree": 4, "disagree": 0}, "on_each_pair's_order": {"agree": 5, "disagree": 0, "too_close_to_tell": 1}}, "PBEsol against r²SCAN": {"on_each_member's_sign": {"agree": 4, "disagree": 0}, "on_each_pair's_order": {"agree": 5, "disagree": 0, "too_close_to_tell": 1}, "mean_difference": 0.315, "mean_absolute_difference_as_percent_of_the_mean_size": 12.4, "mean_absolute_difference_in_changes_between_members_as_percent_of_their_mean_size": 28.2}, "RPBE against r²SCAN": {"on_each_member's_sign": {"agree": 4, "disagree": 0}, "on_each_pair's_order": {"agree": 6, "disagree": 0}, "mean_difference": 0.483, "mean_absolute_difference_as_percent_of_the_mean_size": 19.0, "mean_absolute_difference_in_changes_between_members_as_percent_of_their_mean_size": 11.9}}}]}